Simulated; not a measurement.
{"formula": "Mo5Mn5Si6", "space_group": "Amm2", "property": "magnetocrystalline anisotropy and orbital moments", "method": {"name": "r²SCAN with spin–orbit coupling, in the projected form, by second variation, summed by tetrahedra, without the spins' canting", "program": "dft", "known_error": "On 20 ferromagnetic metals in our tests, given their measured structures and orders, it had the measured easy direction for 16 and the anisotropy constant within a factor of two for 10, but another order can reverse its sign. r²SCAN has no unique form for spins that can tilt. On 60 random magnets with small cells, in the DFT code but with smearing, older PAW data and coarser k-meshes, the spin–orbit part in its multicollinear form, which we trust less, differed from the projected form's by a median of 21%, and had the other sign for 6."}, "notes": ["The anisotropy field is 2K/M, the magnetic hardness is √(K/μ₀M²), and the bound on the energy product is for a coercivity as large as that field.", "The anisotropy is for 0 K, and includes the dipolar energy. We haven't tested the orbital moments against measurements.", "An element's sites are numbered as they come in the structure.", "The remaining notes are on the crystal's structure and ground state.", "r²SCAN can give a metal moments that are too large, or that the real one lacks, and can choose the wrong order."], "structure": {"cell": {"a": 4.862, "b": 12.297, "c": 7.055}, "sites": [["Mo", "2a", 0, 0, 0], ["Mo", "4d", 0, 0.1219, 0.3712], ["Mo", "4e", 0.5, 0.1202, 0.1256], ["Mn", "2b", 0.5, 0, 0.4747], ["Mn", "8f", 0.2501, 0.1671, 0.7485], ["Si", "2a", 0, 0, 0.6483], ["Si", "2b", 0.5, 0, 0.8372], ["Si", "4d", 0, 0.2018, 0.046], ["Si", "4e", 0.5, 0.2001, 0.4513]], "relaxed_in": "r²SCAN", "starting_structure": "a guess, made by putting other elements into another crystal's structure, and relaxing or resizing it with learned potentials"}, "values": {"anisotropy_constant_MJ_per_m3": 0.53, "anisotropy_energy_meV_per_magnetic_atom": 0.14, "easy_axis": "a", "hard_axis": "b", "direction_is_clear_of_the_k_point_error": true, "anisotropy_field_T": 1.8, "magnetic_hardness_parameter": 1.12, "bound_on_the_energy_product_kJ_per_m3": 106, "spin_magnetisation_T": 0.73, "orbital_moments_μB": {"spins along a": {"Mo1": 0.012, "Mo2": 0.012, "Mo3": -0.007, "Mn1": 0.036, "Mn2": 0.04}, "spins along c": {"Mo1": -0.009, "Mo2": -0.008, "Mo3": 0.01, "Mn1": 0.038, "Mn2": 0.032}}}, "ground_state": {"method": "r²SCAN", "program": "dft", "energy_above_hull_meV_per_atom": 3, "magnetic_order": "ferromagnetic"}, "notes_on_the_results": {"notes": ["Spin–orbit coupling is added to the collinear state by second variation. In r²SCAN the spin moments within atomic spheres are Mo1 0.10, Mo2 0.07, Mn1 3.24, Mn2 2.54, Si1 −0.07, Si2 −0.08, Si3 −0.06, Si4 −0.08 μB.", "The easiest direction is a. Spins along c cost 0.140 meV per magnetic atom more, and along b, the hardest, 0.165. The barrier between the first two is K = 0.53 MJ/m³, to within about 0.04 from the k-points and how they are summed.", "In meV per magnetic atom, the energy along c less that along a is made of +0.068 from spin–orbit coupling in second variation with smearing, +0.023 from removing the smearing and +0.049 from the dipolar fields between the atoms (without a sample's shape). Half the change in each element's spin–orbit energy is Mo +0.052, Mn +0.017, Si +0.002. That splits what two elements cause together equally between them, and would add up to the first part if second order were exact.", "Orbital moments are means over a site's atoms, projected on orthogonalised (Löwdin) atomic orbitals, in second variation, and positive where parallel to the atom's spin.", "The dipolar part is summed over the spin density of the run without spin–orbit coupling. It leaves out each atom's field on itself, taking an atom to be all the points that lie nearest to it. With touching spheres as the atoms, it would be +0.047 meV per magnetic atom, in place of +0.049.", "In its projected form, r²SCAN sees the spin density only along the direction that is being tested, so a tilt of the spins away from that direction has no exchange field. Symmetry lets the spins cant when they lie along some of these directions. The projected form leaves out the energy of that canting, which can exceed the whole anisotropy, and reverse its sign.", "The finest k-mesh has 1,728 points. The directions' energies are summed on it by tetrahedra, which have no smearing but converge more slowly with the k-mesh. The density, the spin and orbital moments and the elements' shares have a Gaussian smearing of 0.1 eV. The PAW data and the cutoff, of 528 eV, are the defaults of the DFT code."]}, "run_times": {"this_property": ["r²SCAN single point (16 atoms, 216 k-points, spin-polarised): 33 s on 8 vCPUs (Intel Xeon).", "NumPy and SciPy, dipolar sum over the spin density: 7 s on 8 vCPUs (Intel Xeon).", "r²SCAN single point with force-theorem magnetic anisotropy, continued from the converged state (16 atoms, 216 k-points, 1,728-point k-mesh for the non-self-consistent bands, spin-polarised): 5.4 min on 8 vCPUs (Intel Xeon).", "Together these used 49 vCPU-minutes."]}}